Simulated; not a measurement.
{"step": "cyclo[C(CH3)N(CH3)SiN(CH3)]* → SiN(C(CH3)(NCH3))(CH3)*", "face": "NiSi(010)", "method": "r²SCAN+rVV10 single points in two plane-wave PAW programs, our DFT code and VASP 6.6.1 (at 600 eV, mostly on its GW or hard potentials, with real-space projectors and from a rough start in RPBE), on a saddle and the minima on its two sides, as rev-vdW-DF2 made them from a learned potential's path. They share the slab of 80 atoms, the k-mesh and the smearing. Both values are without spin, so that they can be compared. rev-vdW-DF2 found no moment at the saddle, though r²SCAN may have a lower, magnetic state. The minima needn't be the lowest states of the reactants and products, and a star marks what is adsorbed. This tests the programs, and says nothing of the functional's own error.", "bonded": {"before": "C to 1 Si; N to 1 Ni; Si to 2 Ni and 1 Si; N to 1 Si", "top": "C to 1 Si; N to 1 Ni; Si to 2 Ni and 1 Si; N to 1 Si", "after": "C to 1 Si; N to 1 Ni; Si to 2 Ni and 1 Si; N to 1 Si"}, "top_above_the_minimum_before_it_eV": {"our DFT code": 0.202, "VASP": 0.197, "difference": "0.005 eV, 2.5% of their mean size"}, "top_above_the_minimum_after_it_eV": {"our DFT code": 0.072, "VASP": 0.073, "difference": "0.001 eV, of values near zero"}, "run_times": ["r²SCAN+rVV10 single point on a slab in our DFT code, with a search for lower electronic states, 3 runs (96 atoms): 188 to 483 s each on 16 vCPUs (AMD EPYC, Intel Xeon)."]}